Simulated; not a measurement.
{"series": "Adsorption of the hydrides of group 15 on Si(100)-(2×1), with one F on each dimer atom", "what_changes": "the element", "about": "These values are gathered from the members' own records, and the series may have further members that aren't given here. A pair of members is compared in the methods that have both. The methods disagree on it if two put it in opposite orders, each by more than any stated margin, and it's otherwise too close to tell if one is within that margin. Signs are counted likewise. A percentage is null where the mean size is within the margin. Agreement between methods doesn't show that they're right.", "quantities": [{"quantity": "adsorption energy, in eV", "methods_and_checks": ["Plane-wave PAW DFT, with one adsorbate in a periodic slab's cell. A learned potential proposed the poses, r²SCAN+rVV10 relaxed the best, and the other functionals took its lowest structure, which they relaxed again on metals and left as it was elsewhere, so another form may be lower in them. Each value is for the lowest structure found in which the adsorbate stays whole, counted from the clean slab and the free adsorbate, and is negative for binding. A member that reacted in every start, or in effect in its lowest structure, is missing. Reactions weren't searched for and no barrier was calculated, so a member with no remark on a lower product may be only metastable too. Members can also differ in their cell, as each one's coverage shows, and unlike surfaces in their slab's thickness and in how fully they're ended."], "members": [{"member": "NH3", "note": "0.8 per nm²; no bond to the surface; its class is unchecked against measurements", "r²SCAN+rVV10": -0.6, "rev-vdW-DF2": -0.52, "RPBE-D3": -0.47, "HSE06-D3": -0.53, "ωB97M-V": -0.61}, {"member": "PH3", "note": "0.8 per nm²; no bond to the surface; its class is unchecked against measurements", "r²SCAN+rVV10": -0.34, "rev-vdW-DF2": -0.29, "RPBE-D3": -0.22, "HSE06-D3": -0.36, "ωB97M-V": -0.37}, {"member": "AsH3", "note": "0.8 per nm²; no bond to the surface; its class is unchecked against measurements", "r²SCAN+rVV10": -0.28, "rev-vdW-DF2": -0.21, "RPBE-D3": -0.17, "HSE06-D3": -0.34, "ωB97M-V": -0.32}], "agreement": {"margin": 0.05, "all methods": {"on_each_member's_sign": {"agree": 3, "disagree": 0}, "on_each_pair's_order": {"agree": 2, "disagree": 0, "too_close_to_tell": 1}}, "rev-vdW-DF2 against r²SCAN+rVV10": {"on_each_member's_sign": {"agree": 3, "disagree": 0}, "on_each_pair's_order": {"agree": 3, "disagree": 0}, "mean_difference": 0.0667, "mean_absolute_difference_as_percent_of_the_mean_size": 16.4, "mean_absolute_difference_in_changes_between_members_as_percent_of_their_mean_size": 9.4}, "RPBE-D3 against r²SCAN+rVV10": {"on_each_member's_sign": {"agree": 3, "disagree": 0}, "on_each_pair's_order": {"agree": 2, "disagree": 0, "too_close_to_tell": 1}, "mean_difference": 0.12, "mean_absolute_difference_as_percent_of_the_mean_size": 29.5, "mean_absolute_difference_in_changes_between_members_as_percent_of_their_mean_size": 6.2}, "HSE06-D3 against r²SCAN+rVV10": {"on_each_member's_sign": {"agree": 3, "disagree": 0}, "on_each_pair's_order": {"agree": 2, "disagree": 0, "too_close_to_tell": 1}, "mean_difference": -0.00333, "mean_absolute_difference_as_percent_of_the_mean_size": 12.3, "mean_absolute_difference_in_changes_between_members_as_percent_of_their_mean_size": 40.6}, "ωB97M-V against r²SCAN+rVV10": {"on_each_member's_sign": {"agree": 3, "disagree": 0}, "on_each_pair's_order": {"agree": 2, "disagree": 0, "too_close_to_tell": 1}, "mean_difference": -0.0267, "mean_absolute_difference_as_percent_of_the_mean_size": 6.6, "mean_absolute_difference_in_changes_between_members_as_percent_of_their_mean_size": 9.4}}}]}